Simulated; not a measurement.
{"formula": "HfP2S7", "space_group": "Fddd", "property": "band gap", "method": {"name": "HSE06, without phonons or spin–orbit coupling, but for the values that name the coupling", "program": "dft", "known_error": "In our tests on 150 semiconductors to which it gave 1 to 4 eV, HSE06 missed the measured gap by 0.3 eV on average, and was up to about 1 eV too narrow in ionic ones."}, "notes": ["HSE06's band edges were sought on its k-mesh, at points where the ground state's bands lie at or near their edges, and where its own levels pointed to a narrower gap. So a place that symmetry doesn't fix is usually taken from those bands, and is only rough.", "The change that spin–orbit coupling makes to the gap is from HSE06 made self-consistent with it.", "Coordinates of k are in the reciprocal axes of the conventional cell."], "structure": {"origin_choice": 2, "cell": {"a": 8.591, "b": 14.852, "c": 29.758}, "sites": [["Hf", "16g", 0.125, 0.125, 0.0148], ["P", "32h", 0.1289, 0.3167, 0.1821], ["S", "16f", 0.125, 0.401, 0.125], ["S", "32h", 0.0301, 0.2852, 0.4244], ["S", "32h", 0.0763, 0.0037, 0.9481], ["S", "32h", 0.0892, 0.344, 0.7321]], "relaxed_in": "r²SCAN+rVV10", "starting_structure": "a guess, made by putting other elements into another crystal's structure, and relaxing or resizing it with learned potentials"}, "values": {"band_gap_eV": 2.68, "gap_type": "indirect", "valence_top_at": "near k = (0.32, 0.31, 0)", "conduction_bottom_at": "near k = (0.08, 1, 1)", "least_direct_gap_eV": 2.76, "least_direct_gap_at": "Γ", "band_gap_with_spin_orbit_eV": 2.68, "least_direct_gap_with_spin_orbit_eV": 2.76}, "ground_state": {"method": "r²SCAN+rVV10", "program": "dft", "energy_above_hull_meV_per_atom": 0, "band_gap_eV": 2.02, "band_gap_with_spin_orbit_eV": 2.02, "magnetic_order": "none"}, "run_times": {"this_property": ["HSE06 single point with band energies, 2 runs (40 atoms, 9 k-points): 42 s (bands at 2 k-points) and 47 s (bands at 6 k-points) on 32 vCPUs.", "HSE06+SOC single point with band energies (40 atoms, 9 k-points, bands at 2 k-points): 4.4 min on 32 vCPUs (AMD EPYC).", "Together these used 3.1 vCPU-hours."]}}